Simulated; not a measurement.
{"material": "I4/mcm Nb₅Si₃(110) on R3m GeTe(11-20)", "family": "metals on semiconductors and insulators", "design": {"substrate": "GeTe", "film": "Nb5Si3", "fit": 1}, "method": "One abrupt interface between two stoichiometric slabs in vacuum, at 0 K, with the film strained to the substrate. Indices are on the axes of each space group's standard setting. Each crystal was relaxed beforehand in r²SCAN+rVV10 in VASP. The learned potential PET-MAD ranked its faces and endings, and with D3 chose the arrangement, and but for magnetic metals and some other magnets set the film's thinning and inner displacements and each slab's far face, which DFT holds as they are. r²SCAN+rVV10 in our DFT code (PAW, 480 eV, dipole correction) relaxed up to 6 Å on each side of the interface, and the same atoms of each slab alone, for up to three pairs of endings. The values are those of the pair with the highest work of separation less the cost of its two cuts, which is the potential's less what the bare slabs gain in DFT. Band edges are those of the unstrained bulk crystals in HSE06, plus any spin–orbit shift, lined up by the atoms' potentials in each slab's middle, and followed to the interface along any field there. The spin–orbit shifts of GeTe are HSE06's own, on that build. They're how far the whole zone's edges move, against the mean potential, when the coupling is turned on.", "check_against_measurements": {"summary": "The barriers were compared with published measurements on 249 pairs, whatever face was measured and with a pair's two barriers related by its measured gap, and were 0.45 eV off for electrons and 0.53 for holes (root mean square), with the largest misses on wide gaps. Their differences between two substrates under one metal beat predicting none, though for electrons only narrowly without the gaps of over 5 eV, but those between two metals on one substrate didn't: they were 0.44 eV off against 0.38, though 70% of those measured at 0.2 eV or more had the right sign. The works were compared with those of 62 pairs, mostly from liquid drops on ceramics or glass and then raised by 28% (the median by which the solid metals' calculated surface energies exceed their liquids' measured surface tensions), and were 0.76 J/m² too high on average, most of all on nitrides, SiC and diamond, and their differences were worse than predicting none (1.04 against 0.54 J/m²). The dipole is unchecked. Where two metals' barriers were calculated to differ by 0.65 eV or more, the measured difference was typically a third of that, so a ranking of metals is the calculation's, and may not hold in real contacts. The 25 electron barriers that were calculated at 0.6 eV or less, with 1.5 eV or more for holes, were 0.5 eV too low on average. About a fifth of the library was added after this comparison: most of its magnets, ordered alloys and semimetals, every crystal of over 24 atoms, and those with Pr, Nd or a noble gas. Eleven electron barriers with those metals, seven of them Cr's, were then 0.77 eV off, or 0.43 without Cr on BN, which was 2.2 eV too low. Three more were stopped unfinished.", "properties": {"electron barrier": {"bar": "missed, with an error in a change of substrate of 0.63 eV, against a bar of 0.40 and 1.31 for predicting no change", "least_change_taken_as_resolved": "0.65 eV"}, "hole barrier": {"bar": "missed, with an error in a change of substrate of 0.80 eV, against a bar of 0.40 and 1.71 for predicting no change", "least_change_taken_as_resolved": "0.8 eV"}}, "failed": {"a barrier's change between two metals on one substrate": "an error of 0.44 eV, against a bar of 0.40 and 0.38 for predicting no change", "work of separation": "an error in a change of 1.04 J/m², against a bar of 0.45 and 0.54 for predicting no change"}}, "known_limit": "Against measurements of liquid metals on crystals with a gap, this method's works of separation did worse than predicting no change. They are those of ideal, clean faces, and can be many times the measured ones, above all on diamond, SiC and nitrides. Our DFT code often warns that a k-mesh, which is shifted off Γ, lacks the crystal's symmetry. For 107 bulk crystals with that warning, the HSE06 gaps were within 0.1 eV of VASP's. Its effect on the slabs is untested.", "warnings": ["Nothing tests how far the two crystals would react in time, or whether this interface could be grown. Other faces, endings or oxygen contents can give very different values."], "caution": "Some of these results are doubtful; see the notes after them.", "substrate": {"formula": "GeTe", "space_group": "R3m", "lattice_lengths_A": [4.177, 4.177, 10.751], "face": "(11-20)", "cells_in_the_ending": 1, "outer_planes_before_relaxing": "GeTe, GeTe at 2.1 Å", "on_the_relaxed_bare_face": "each element's outermost atom lies at a depth of 0.0 Å for Te and 0.2 Å for Ge", "hse06_gap_eV": 0.6, "r2scan_rvv10_gap_without_spin_orbit_coupling_eV": 0.55, "spin_orbit_coupling_included": true, "bare_ionisation_energy_eV": 4.65, "bare_electron_affinity_eV": 4.05}, "film": {"formula": "Nb5Si3", "space_group": "I4/mcm", "lattice_lengths_A": [10.031, 10.031, 5.051], "face": "(110)", "cells_in_the_ending": 1, "outer_planes_before_relaxing": "Nb₂, Nb₂Si at 1.0 Å, Si₂ at 2.1 Å", "on_the_relaxed_bare_face": "each element's outermost atom lies at a depth of 0.0 Å for Nb and 0.6 Å for Si", "note": "The lattice lengths are the unstrained crystal's, and the bare levels the strained film's.", "bare_work_function_eV": 4.1}, "fit": "3 cells of Nb₅Si₃(110) on 4 of GeTe(11-20), with [1-1-1] along [1-100], in 103.7 Å² and 184 atoms; the film is strained by +0.4% and −3.9% in the plane and +1.2% along its normal", "values": {"electron_barrier_eV": 0.51, "hole_barrier_eV": 0.09, "work_of_separation_J_per_m2": 2.65, "shortest_distance_across_A": 2.43, "interface_dipole_eV": -0.47}, "standard_errors": {}, "definitions": {"electron_barrier_eV": "The substrate's conduction edge less the Fermi level.", "hole_barrier_eV": "The Fermi level less the substrate's valence edge.", "work_of_separation_J_per_m2": "The energy to part the interface into two relaxed slabs, with the film still strained.", "shortest_distance_across_A": "The shortest distance between an atom of the substrate and one of the film.", "interface_dipole_eV": "How far joining raises the film's levels against the substrate's, from where a common vacuum level puts them."}, "search": ["the learned potential PET-MAD, with D3's dispersion, relaxed 30 placings of 3 pairs of endings, and has a work of separation of 2.80 J/m² for this one", "GeTe ends, before relaxing and in one cell of its face, in GeTe, GeTe at 2.1 Å", "Nb₅Si₃ ends, before relaxing and in one cell of its face, in Nb₂, Nb₂Si at 1.0 Å, Si₂ at 2.1 Å"], "other_endings": ["in the same DFT with Nb₅Si₃ ending in Nb₂Si₂, Nb₂ at 1.5 Å, Nb₂Si at 2.5 Å, which ranks 0.86 J/m² behind: electron barrier 0.38 eV, hole barrier 0.22 eV, dipole −0.06 eV and work of separation 1.78 J/m², with a bare work function of 4.37 eV for Nb₅Si₃ and Si–Ge nearest across (its joined cell's furthest atom, of Ge, moved 1.56 Å; less sure, for a rearranged joined cell)", "in the same DFT with Nb₅Si₃ ending in Si₂, Nb₂Si at 1.1 Å, Nb₂ at 2.1 Å, which ranks 1.40 J/m² behind: electron barrier 0.63 eV, hole barrier −0.03 eV, dipole +0.17 eV and work of separation 1.27 J/m², with a bare work function of 4.85 eV for Nb₅Si₃ and Si–Ge nearest across (its joined cell's furthest atom, of Te, moved 1.34 Å; less sure, for charge in r²SCAN's own bands, a negative barrier, a rearranged joined cell and the start of a reaction or of mixing)"], "bonding": "shortest distance across 2.43 Å (Si–Ge, the film's atom first); contacts within 1.17 times their covalent radii and 0.7 Å of both atoms' shortest: Si–Ge 1.0 per nm² at 2.43 Å, Nb–Ge 15.4 per nm² at 2.60–3.28 Å, Nb–Te 11.6 per nm² at 2.79–3.20 Å", "structure": {"cell_A": [[-4.039, 6.002, 0.0], [-13.239, -6.002, 0.0], [0.0, 0.0, 50.4]], "symbols": "Ge Te Ge Te Ge Te Ge Te Ge Te Ge Te Ge Te Ge Te Ge Te Ge Te Ge Te Ge Te Ge Te Ge Te Ge Te Ge Te Ge Te Ge Te Ge Te Ge Te Ge Te Ge Te Ge Te Ge Te Ge Te Ge Te Ge Te Ge Te Ge Te Ge Te Ge Te Ge Te Ge Te Ge Te Ge Te Ge Te Ge Te Ge Te Ge Te Ge Te Ge Te Ge Te Ge Te Ge Te Nb Nb Si Si Nb Nb Si Nb Nb Si Si Nb Nb Si Nb Nb Nb Nb Si Si Nb Nb Si Nb Nb Si Si Nb Nb Si Nb Nb Nb Nb Si Si Nb Nb Si Nb Nb Si Si Nb Nb Si Nb Nb Nb Nb Si Si Nb Nb Si Nb Nb Si Si Nb Nb Si Nb Nb Nb Nb Si Si Nb Nb Si Nb Nb Si Si Nb Nb Si Nb Nb Nb Nb Si Si Nb Nb Si Nb Nb Si Si Nb Nb Si Nb Nb", "substrate_atoms": 88, "positions_from_the_learned_potential_A": [[-4.62, 0.07, 7.56], [-8.85, 2.76, 7.29], [-6.84, -3.07, 9.17], [-6.84, -0.22, 9.36], [-4.41, 0.08, 11.63], [-8.82, 2.79, 11.55], [-10.68, 2.99, 13.62], [-6.79, -0.21, 13.62], [-4.34, -0.01, 15.71], [-8.81, 2.79, 15.71], [-10.68, 2.99, 17.79], [-6.79, -0.21, 17.79], [-4.34, -0.01, 19.88], [-8.81, 2.79, 19.88], [-10.68, 2.99, 21.97], [-6.79, -0.21, 21.97], [-4.69, -0.09, 24.39], [-8.77, 2.75, 24.06], [-6.73, -3.05, 25.97], [-6.85, -0.31, 26.25], [-2.32, -0.08, 29.02], [-9.45, 2.17, 28.75], [-0.3, 0.07, 7.56], [-4.53, 2.76, 7.29], [-6.56, 2.94, 9.17], [-2.52, -0.22, 9.36], [-0.09, 0.08, 11.63], [-4.5, 2.79, 11.55], [-6.36, 2.99, 13.62], [-2.47, -0.21, 13.62], [-4.06, 5.99, 15.71], [-4.49, 2.79, 15.71], [-6.36, 2.99, 17.79], [-2.47, -0.21, 17.79], [-4.06, 5.99, 19.88], [-4.49, 2.79, 19.88], [-6.36, 2.99, 21.97], [-2.47, -0.21, 21.97], [-0.16, -0.01, 24.17], [-4.53, 2.78, 24.36], [-6.65, 3.02, 26.16], [-2.48, -0.22, 26.37], [-16.18, 0.01, 28.83], [-5.48, 2.31, 28.78], [-13.26, 0.07, 7.56], [-13.45, -3.24, 7.29], [-2.24, 2.94, 9.17], [-15.48, -0.22, 9.36], [-13.05, 0.08, 11.63], [-13.42, -3.21, 11.55], [-2.04, 2.99, 13.62], [-15.43, -0.21, 13.62], [-12.98, -0.01, 15.71], [-13.41, -3.21, 15.71], [-2.04, 2.99, 17.79], [-15.43, -0.21, 17.79], [-12.98, -0.01, 19.88], [-13.41, -3.21, 19.88], [-2.04, 2.99, 21.97], [-15.43, -0.21, 21.97], [-12.92, -0.06, 24.16], [-13.55, -3.19, 24.16], [-2.24, 3.03, 26.13], [-15.4, -0.17, 26.24], [-13.42, 0.09, 29.39], [-12.81, -2.61, 28.54], [-8.94, 0.07, 7.56], [-9.13, -3.24, 7.29], [-11.16, -3.07, 9.17], [-11.16, -0.22, 9.36], [-8.73, 0.08, 11.63], [-9.1, -3.21, 11.55], [-10.96, -3.01, 13.62], [-11.11, -0.21, 13.62], [-8.66, -0.01, 15.71], [-9.09, -3.21, 15.71], [-10.96, -3.01, 17.79], [-11.11, -0.21, 17.79], [-8.66, -0.01, 19.88], [-9.09, -3.21, 19.88], [-10.96, -3.01, 21.97], [-11.11, -0.21, 21.97], [-8.79, -0.12, 24.25], [-9.01, -3.22, 24.04], [-11.05, -2.95, 25.95], [-11.01, -0.23, 26.13], [-8.8, -1.33, 29.02], [-9.12, -3.54, 27.78], [-4.79, 0.12, 43.06], [-6.32, -1.82, 43.06], [-8.9, -1.52, 43.11], [-9.31, 1.83, 43.11], [-7.54, 0.57, 41.78], [-7.6, 3.73, 41.78], [-5.56, -0.85, 40.78], [-10.0, 2.38, 40.59], [-8.21, -2.08, 40.59], [-7.57, 2.15, 39.63], [-6.04, 4.15, 39.64], [-6.71, -0.05, 38.55], [-4.39, -1.65, 38.55], [-7.09, -2.85, 38.38], [-9.12, 1.72, 37.5], [-9.09, -1.41, 37.5], [-6.32, -1.86, 36.02], [-4.79, 0.17, 36.02], [-7.37, 0.5, 36.02], [-7.77, 3.8, 36.02], [-9.1, -1.4, 34.54], [-9.12, 1.72, 34.55], [-7.09, -2.83, 33.72], [-4.41, -1.63, 33.47], [-6.7, -0.04, 33.47], [-6.03, 4.13, 32.46], [-7.57, 2.17, 32.44], [-8.18, -1.97, 31.53], [-9.98, 2.45, 31.5], [-5.55, -0.83, 31.07], [-7.48, 3.72, 30.33], [-7.59, 0.66, 30.31], [-11.89, 2.12, 43.06], [-13.42, 0.18, 43.06], [-16.01, 0.48, 43.11], [-12.38, -2.17, 43.11], [-10.61, -3.43, 41.78], [-10.67, -0.27, 41.78], [-12.66, 1.15, 40.78], [-13.06, -1.62, 40.59], [-15.32, -0.08, 40.59], [-10.64, -1.85, 39.63], [-9.1, 0.15, 39.64], [-9.78, -4.05, 38.55], [-11.5, 0.35, 38.55], [-14.19, -0.85, 38.38], [-12.19, -2.28, 37.5], [-12.16, -5.41, 37.5], [-13.42, 0.14, 36.02], [-11.89, 2.17, 36.02], [-10.44, -3.5, 36.02], [-10.84, -0.2, 36.02], [-12.15, -5.42, 34.56], [-12.17, -2.29, 34.52], [-14.19, -0.86, 33.68], [-11.53, 0.36, 33.47], [-9.78, -4.04, 33.48], [-9.12, 0.21, 32.41], [-10.65, -1.82, 32.4], [-15.3, -0.13, 31.44], [-13.08, -1.7, 31.44], [-12.55, 1.39, 31.25], [-10.7, -0.19, 30.34], [-10.62, -3.34, 30.25], [-14.96, -1.88, 43.06], [-3.25, 2.18, 43.06], [-5.83, 2.48, 43.11], [-2.21, -0.17, 43.11], [-4.47, 4.58, 41.78], [-13.74, -4.27, 41.78], [-2.49, 3.15, 40.78], [-2.89, 0.38, 40.59], [-5.15, 1.93, 40.59], [-0.47, 0.15, 39.63], [-12.17, -3.85, 39.64], [-3.64, 3.95, 38.55], [-14.57, -3.65, 38.55], [-4.02, 1.15, 38.38], [-2.01, -0.28, 37.5], [-6.02, 2.59, 37.5], [-3.25, 2.14, 36.02], [-14.96, -1.83, 36.02], [-4.31, 4.5, 36.02], [-13.9, -4.2, 36.02], [-6.03, 2.58, 34.56], [-2.02, -0.3, 34.57], [-4.0, 1.15, 33.74], [-14.57, -3.66, 33.47], [-3.61, 3.91, 33.48], [-12.15, -3.9, 32.39], [-0.46, 0.1, 32.48], [-5.16, 1.87, 31.56], [-2.9, 0.34, 31.52], [-2.47, 3.09, 31.11], [-13.71, -4.46, 30.36], [-4.52, 4.53, 30.39]], "relaxed_positions_A": [[-4.62, 0.07, 7.56], [-8.85, 2.76, 7.29], [-6.84, -3.07, 9.17], [-6.84, -0.22, 9.36], [-4.41, 0.08, 11.63], [-8.82, 2.79, 11.55], [-10.68, 2.99, 13.62], [-6.79, -0.21, 13.62], [-4.34, -0.01, 15.71], [-8.81, 2.79, 15.71], [-10.68, 2.99, 17.79], [-6.79, -0.21, 17.79], [-4.34, -0.01, 19.88], [-8.81, 2.79, 19.88], [-10.68, 2.99, 21.97], [-6.79, -0.21, 21.97], [-4.62, -0.1, 24.33], [-8.76, 2.78, 24.06], [-6.72, -3.01, 25.96], [-6.78, -0.28, 26.18], [-2.33, -0.06, 29.0], [-9.42, 2.2, 28.71], [-0.3, 0.07, 7.56], [-4.53, 2.76, 7.29], [-6.56, 2.94, 9.17], [-2.52, -0.22, 9.36], [-0.09, 0.08, 11.63], [-4.5, 2.79, 11.55], [-6.36, 2.99, 13.62], [-2.47, -0.21, 13.62], [-4.06, 5.99, 15.71], [-4.49, 2.79, 15.71], [-6.36, 2.99, 17.79], [-2.47, -0.21, 17.79], [-4.06, 5.99, 19.88], [-4.49, 2.79, 19.88], [-6.36, 2.99, 21.97], [-2.47, -0.21, 21.97], [-0.23, -0.03, 24.13], [-4.54, 2.77, 24.31], [-6.62, 2.98, 26.14], [-2.48, -0.25, 26.27], [-16.14, 0.04, 28.82], [-5.44, 2.32, 28.75], [-13.26, 0.07, 7.56], [-13.45, -3.24, 7.29], [-2.24, 2.94, 9.17], [-15.48, -0.22, 9.36], [-13.05, 0.08, 11.63], [-13.42, -3.21, 11.55], [-2.04, 2.99, 13.62], [-15.43, -0.21, 13.62], [-12.98, -0.01, 15.71], [-13.41, -3.21, 15.71], [-2.04, 2.99, 17.79], [-15.43, -0.21, 17.79], [-12.98, -0.01, 19.88], [-13.41, -3.21, 19.88], [-2.04, 2.99, 21.97], [-15.43, -0.21, 21.97], [-12.91, -0.06, 24.12], [-13.59, -3.2, 24.16], [-2.3, 3.05, 26.11], [-15.47, -0.17, 26.17], [-13.49, 0.06, 29.45], [-12.76, -2.51, 28.55], [-8.94, 0.07, 7.56], [-9.13, -3.24, 7.29], [-11.16, -3.07, 9.17], [-11.16, -0.22, 9.36], [-8.73, 0.08, 11.63], [-9.1, -3.21, 11.55], [-10.96, -3.01, 13.62], [-11.11, -0.21, 13.62], [-8.66, -0.01, 15.71], [-9.09, -3.21, 15.71], [-10.96, -3.01, 17.79], [-11.11, -0.21, 17.79], [-8.66, -0.01, 19.88], [-9.09, -3.21, 19.88], [-10.96, -3.01, 21.97], [-11.11, -0.21, 21.97], [-8.74, -0.1, 24.22], [-9.01, -3.2, 24.0], [-11.05, -2.92, 25.89], [-10.98, -0.2, 26.06], [-8.75, -1.39, 28.99], [-9.15, -3.58, 27.74], [-4.79, 0.11, 43.07], [-6.32, -1.83, 43.07], [-8.9, -1.54, 43.13], [-9.32, 1.81, 43.13], [-7.54, 0.56, 41.8], [-7.61, 3.72, 41.79], [-5.56, -0.86, 40.79], [-10.0, 2.36, 40.61], [-8.22, -2.09, 40.61], [-7.57, 2.14, 39.64], [-6.04, 4.14, 39.65], [-6.71, -0.06, 38.57], [-4.4, -1.66, 38.57], [-7.09, -2.86, 38.4], [-9.12, 1.7, 37.52], [-9.09, -1.43, 37.52], [-6.32, -1.88, 36.04], [-4.79, 0.15, 36.04], [-7.37, 0.49, 36.04], [-7.77, 3.79, 36.04], [-9.1, -1.42, 34.53], [-9.12, 1.7, 34.55], [-7.09, -2.87, 33.72], [-4.41, -1.62, 33.46], [-6.72, -0.07, 33.47], [-6.04, 4.13, 32.45], [-7.58, 2.17, 32.43], [-8.19, -2.0, 31.53], [-9.97, 2.45, 31.47], [-5.55, -0.84, 31.1], [-7.46, 3.73, 30.31], [-7.6, 0.64, 30.31], [-11.9, 2.11, 43.07], [-13.42, 0.17, 43.07], [-16.01, 0.46, 43.13], [-12.38, -2.19, 43.13], [-10.61, -3.44, 41.8], [-10.67, -0.28, 41.79], [-12.66, 1.14, 40.79], [-13.07, -1.64, 40.61], [-15.32, -0.09, 40.61], [-10.64, -1.86, 39.64], [-9.11, 0.14, 39.65], [-9.78, -4.06, 38.57], [-11.5, 0.34, 38.57], [-14.19, -0.86, 38.4], [-12.19, -2.3, 37.52], [-12.16, -5.43, 37.52], [-13.42, 0.12, 36.04], [-11.89, 2.15, 36.04], [-10.44, -3.52, 36.04], [-10.84, -0.21, 36.04], [-12.16, -5.44, 34.56], [-12.18, -2.31, 34.54], [-14.18, -0.86, 33.7], [-11.53, 0.34, 33.47], [-9.78, -4.08, 33.46], [-9.13, 0.2, 32.4], [-10.63, -1.85, 32.4], [-15.34, -0.15, 31.45], [-13.05, -1.71, 31.48], [-12.5, 1.4, 31.21], [-10.7, -0.27, 30.3], [-10.64, -3.38, 30.23], [-14.96, -1.89, 43.07], [-3.25, 2.17, 43.07], [-5.84, 2.46, 43.13], [-2.21, -0.19, 43.13], [-4.48, 4.56, 41.8], [-13.74, -4.29, 41.79], [-2.49, 3.14, 40.79], [-2.89, 0.36, 40.61], [-5.15, 1.91, 40.61], [-0.47, 0.14, 39.64], [-12.17, -3.86, 39.65], [-3.64, 3.94, 38.57], [-14.57, -3.66, 38.57], [-4.02, 1.14, 38.4], [-2.02, -0.3, 37.52], [-6.03, 2.57, 37.52], [-3.25, 2.12, 36.04], [-14.96, -1.85, 36.04], [-4.31, 4.49, 36.04], [-13.91, -4.21, 36.04], [-6.04, 2.58, 34.56], [-2.01, -0.3, 34.56], [-4.02, 1.14, 33.73], [-14.54, -3.65, 33.47], [-3.64, 3.91, 33.48], [-12.16, -3.92, 32.39], [-0.47, 0.11, 32.46], [-5.19, 1.87, 31.54], [-2.89, 0.36, 31.54], [-2.48, 3.1, 31.18], [-13.73, -4.43, 30.33], [-4.52, 4.54, 30.37]], "largest_force_eV_per_A": 0.047}, "notes_on_the_results": {"warnings": ["The joined cell has rearranged, moving an atom of Ge in GeTe by 2.2 Å, and another search could end elsewhere.", "The crystals have begun to react or mix, and the values include that. These atoms have lost at least half of their shortest bonds to their own crystal, and are bonded to the other: 3 Ge of GeTe (from Te to Nb), 2 Te of GeTe (from Ge to Nb) and 1 Ge of GeTe (from Te to Si).", "The comparison with measurements had no search of the whole zone, and took every spin–orbit shift from r²SCAN, so it doesn't test how the edges of GeTe are found here."]}, "run_times": ["structure search with the learned potential PET-MAD and D3 (184 atoms): 550 s on 16 vCPUs (AMD EPYC).", "r²SCAN+rVV10 potentials and edges of a bulk crystal in our DFT code (2 atoms): 11 s on 16 vCPUs (AMD EPYC).", "HSE06 band edges of a bulk crystal in our DFT code (2 atoms): 11 s on 16 vCPUs (AMD EPYC).", "r²SCAN+rVV10 relaxation of a slab in our DFT code, 7 runs (88 to 184 atoms): 77 to 1,357 s each on 16 vCPUs (AMD EPYC, Intel Xeon).", "r²SCAN+rVV10 single point of a slab in our DFT code, 3 runs (184 atoms): 274 to 373 s each on 60 vCPUs (AMD EPYC, Intel Xeon).", "r²SCAN+rVV10 single point of a slab in our DFT code, 4 runs (88 to 96 atoms): 65 to 117 s each on 16 vCPUs (AMD EPYC, Intel Xeon).", "HSE06 band edges of GeTe, at listed points and over the zone, in our DFT code (2 atoms): 11 s on 16 vCPUs (AMD EPYC).", "HSE06 band edges of GeTe over the zone, without and with spin–orbit coupling, each started from r²SCAN, in our DFT code (2 atoms): 110 s on 16 vCPUs (Intel Xeon)."]}